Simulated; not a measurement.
{"subject": "Segregation of Ni to the Σ9 (221)[1-10] symmetric tilt boundary of Mo (bcc)", "series": ["Guests at the Σ9 (221)[1-10] symmetric tilt boundary of Mo (bcc), in which the guest changes", "Ni at the grain boundaries of Mo (bcc), in which the boundary changes", "Ni at the Σ9 (221)[1-10] symmetric tilt boundary of bcc metals, in which the host changes"], "method": "Plane-wave PAW r²SCAN, at a cutoff of 480 eV, with no spin–orbit coupling, zero-point energy or entropy. The periodic cell has 144 sites and one guest for every 0.89 nm² of the boundary, 9.5 Å from its images. Its size is fixed, and its second boundary, whose atoms are held, is 12.9 Å away. The learned potential PET-MAD proposed forms at the boundary from 30 starts. r²SCAN relaxed 7 of those forms, mostly the likeliest to be lowest. The perfect crystal, in a cell of 128 sites, was searched likewise. The starts had the guest both on sites and in holes, and an atom that it replaces goes to the perfect crystal. A guest beside a vacancy wasn't tried, and a large one may lie lower there. Relaxations ran to 0.015 eV/Å, looser than the program's default, on 4 k-points with a Gaussian smearing of 0.25 eV. Each energy is a single point on 26 k-points, at a smearing of 0.15 eV, with a search for lower electronic states, extrapolated to no smearing. In those the program solves a few k-points and interpolates to the rest, which isn't its default, and the search's trials take a coarser mesh. The other cells' meshes are about as dense. The other methods are such single points on r²SCAN's lowest structures, scaled to their own volume of Mo: PBEsol (360 eV, lengths × 0.9932) and RPBE (360 eV, lengths × 1.008). Neighbours are an element's atoms up to 1.25 times as far as its nearest. A segregation energy is a form's energy less that of the guest's lowest form in the perfect crystal, so a negative one means that the boundary binds it. Whether the guest would dissolve or precipitate isn't tested.", "known_errors": "In our tests on 14 cases in metals, twice the area moved the lowest segregation energy by 0.04 eV on average (6% of the mean size, and at most 0.20 eV), and the change in the work of separation by 0.05 eV on average (5% of the mean size, and at most 0.39 eV). Harder searches on other potentials found a form over 0.05 eV lower, in the bulk or at the boundary, in none of 40 random cases, and on the faces in 1 of 40.", "lab_check": "This sort missed its lab check, of segregation energies in metals. Differences between guests' enthalpies in one metal were off by 0.43 eV, or 139% of their measured size. The median of three of our higher-energy boundaries stood for a polycrystal. Ours is the lowest site's energy at 0 K, while a measurement is made hot, and averages over many sites.", "clean_boundary": {"method": "r²SCAN", "crystal": "bcc", "sigma": 9, "disorientation_deg": 38.94, "energy_J_m2": 2.258, "excess_volume_A": 0.25, "work_of_separation_J_m2": 4.32, "roomiest_hole_radius_A": 2.11, "roomiest_hole_radius_in_the_bulk_A": 1.76, "repeat_in_coincidence_cells": 1, "found_by": "A search of 2,427 trials on interatomic potentials, ranked by the learned PET-MAD, varied the grains' slide, the boundary's number of atoms and its repeat, at the crystal's composition. r²SCAN relaxed the lowest candidates, and this is the lowest of those that ended soundly, or the simplest that ties with it. Another form lies within 3% of its energy."}, "in_the_perfect_crystal": [{"form": "in place of Mo", "r²SCAN": {"site_without_the_guest": {"neighbours": "14 Mo at a mean 2.91 Å", "Voronoi_volume_A3": 15.6}, "guest_to_neighbours_A": {"Mo": [2.73, 2.73, 2.73, 2.73, 2.73, 2.74, 2.74, 2.74, 3.09, 3.09, 3.1, 3.1, 3.1, 3.1]}, "guest_Voronoi_volume_A3": 15.5, "largest_move_of_the_host_A": 0.06, "guest_Bader_charge_e": -0.45}}], "at_the_boundary": [{"form": "in place of Mo, 0.5 Å from the plane (the tightest site)", "such_places_per_nm2": 3.36, "r²SCAN": {"site_without_the_guest": {"neighbours": "10 Mo at a mean 2.74 Å", "Voronoi_volume_A3": 14.9}, "guest_to_neighbours_A": {"Mo": [2.37, 2.4, 2.5, 2.7, 2.73, 2.73, 2.8, 2.8, 2.82, 2.82]}, "guest_Voronoi_volume_A3": 13.9, "largest_move_of_the_host_A": 0.12, "guest_Bader_charge_e": -0.72, "segregation_energy_eV": -2.02}}, {"form": "interstitial, 0.8 Å from the plane", "such_places_per_nm2": 3.36, "r²SCAN": {"nearest_site_of_the_clean_cell_A": 1.81, "guest_to_neighbours_A": {"Mo": [2.28, 2.38, 2.41, 2.72, 2.73, 2.73, 2.74, 2.74, 2.78, 2.78]}, "guest_Voronoi_volume_A3": 13.3, "largest_move_of_the_host_A": 0.48, "guest_Bader_charge_e": -0.74, "segregation_energy_eV": -1.62}}, {"form": "in place of Mo, 0.8 Å from the plane", "such_places_per_nm2": 3.36, "r²SCAN": {"site_without_the_guest": {"neighbours": "11 Mo at a mean 2.83 Å", "Voronoi_volume_A3": 16.2}, "guest_to_neighbours_A": {"Mo": [2.47, 2.48, 2.63, 2.72, 2.72, 2.84, 2.85, 2.91, 2.91, 2.93, 2.93]}, "guest_Voronoi_volume_A3": 15.2, "largest_move_of_the_host_A": 0.11, "guest_Bader_charge_e": -0.67, "segregation_energy_eV": -1.4}}, {"form": "in place of Mo, 1.8 Å from the plane", "such_places_per_nm2": 3.36, "r²SCAN": {"site_without_the_guest": {"neighbours": "7 Mo at a mean 2.68 Å", "Voronoi_volume_A3": 16.2}, "guest_off_that_site_A": 0.45, "guest_to_neighbours_A": {"Mo": [2.33, 2.42, 2.46, 2.69, 2.69, 2.79, 2.79]}, "guest_Voronoi_volume_A3": 14.6, "largest_move_of_the_host_A": 0.43, "guest_Bader_charge_e": -0.69, "segregation_energy_eV": -1.33}}, {"form": "near a site of Mo, whose atom it has pushed into a hole, 1.8 Å from the plane", "such_places_per_nm2": 3.36, "r²SCAN": {"site_without_the_guest": {"neighbours": "13 Mo at a mean 3.01 Å", "Voronoi_volume_A3": 18.6}, "guest_off_that_site_A": 0.92, "guest_to_neighbours_A": {"Mo": [2.26, 2.38, 2.39, 2.73, 2.73, 2.73, 2.73]}, "guest_Voronoi_volume_A3": 13.7, "largest_move_of_the_host_but_for_the_pushed_atom_A": 0.25, "guest_Bader_charge_e": -0.72, "segregation_energy_eV": -1.26}}, {"form": "in place of Mo, 1.8 Å from the plane", "such_places_per_nm2": 3.36, "r²SCAN": {"site_without_the_guest": {"neighbours": "11 Mo at a mean 2.80 Å", "Voronoi_volume_A3": 15.4}, "guest_off_that_site_A": 0.33, "guest_to_neighbours_A": {"Mo": [2.43, 2.47, 2.65, 2.73, 2.75, 2.75, 2.9, 2.9, 2.93, 2.94, 2.95]}, "guest_Voronoi_volume_A3": 15.2, "largest_move_of_the_host_A": 0.7, "guest_Bader_charge_e": -0.65, "segregation_energy_eV": -1.14}}, {"form": "in place of Mo, 1.0 Å from the plane (the roomiest site)", "such_places_per_nm2": 3.36, "r²SCAN": {"site_without_the_guest": {"neighbours": "13 Mo at a mean 3.01 Å", "Voronoi_volume_A3": 18.6}, "guest_off_that_site_A": 0.34, "guest_to_neighbours_A": {"Mo": [2.66, 2.66, 2.73, 2.73, 2.78, 2.78, 2.98, 3.03, 3.03, 3.08, 3.23, 3.23]}, "guest_Voronoi_volume_A3": 18.1, "largest_move_of_the_host_A": 0.09, "guest_Bader_charge_e": -0.4, "segregation_energy_eV": -0.19}}], "lowest_form": {"segregation_energy_eV": {"r²SCAN": -2.02, "PBEsol": -1.88, "RPBE": -1.75}, "agreement": "The methods agree on the sign. In r²SCAN, PBEsol and RPBE the boundary binds the guest. They span 0.27 eV, or 13% of the largest."}, "cohesion": {"method": "The cell is parted at the weakest cut that was found for the clean boundary (others may be as weak) by 13 Å of vacuum, with a dipole correction, and relaxed. The change in the work of separation is the guest's energy on the faces less that in its lowest form at the boundary (Rice and Wang's measure), so a positive one strengthens it and a negative one embrittles it. This is ideal brittle parting, with no plasticity, and it matters only as far as the guest gathers there. r²SCAN relaxed 3 of the potential's forms on the faces. Some places that would also draw an added Mo atom out of the perfect crystal aren't counted for an added guest.", "lab_check": "This sort passed its lab check, of the sign of a guest's effect on cohesion in metals. Most of those measurements are loose, and the size of the change is unchecked.", "with_the_guest_in_its_lowest_form_on_or_just_under_either_face": {"form": "in place of Mo, 0.2 Å beneath the outermost plane of a face", "r²SCAN": {"site_without_the_guest": {"neighbours": "6 Mo at a mean 2.73 Å"}, "guest_to_neighbours_A": {"Mo": [2.32, 2.64, 2.64, 2.7, 2.88, 2.89, 2.89]}, "largest_move_of_the_host_A": 0.06, "guest_Bader_charge_e": -0.52, "change_in_work_function_eV": 0.13, "segregation_energy_eV": -1.48}, "change_in_work_of_separation_eV_per_guest": {"r²SCAN": 0.55, "PBEsol": 0.43, "RPBE": 0.33}, "at_this_coverage": {"r²SCAN": {"J_m2": 0.1, "percent_of_the_clean_work": 2.3}}, "agreement": "The methods agree on the sign. In r²SCAN, PBEsol and RPBE it raises the work of separation of the boundary. They span 0.22 eV, or 40% of the largest."}, "with_the_guest_left_where_that_cut_finds_it": "the same form"}, "structure": {"about": "The lowest form at the boundary, relaxed in r²SCAN, in Å, from the guest outwards. The boundary is normal to z.", "cell": [[6.684, 6.684, 0.0], [-6.684, 6.684, 0.0], [0.0, 0.0, 25.712]], "atoms": "Ni 0.00 0.00 0.00; Mo 0.00 0.68 -2.27; Mo 0.00 0.89 2.23; Mo 0.00 -2.18 1.23; Mo 0.00 -2.37 -1.29; Mo 2.24 1.56 0.01; Mo -2.24 1.56 0.01; Mo 2.15 -0.88 -1.56; Mo -2.15 -0.88 -1.56; Mo 2.16 -0.66 1.68; Mo -2.17 -0.66 1.68; Mo 0.00 2.99 0.39; Mo 0.00 -1.39 3.81; Mo 2.21 2.13 -2.71; Mo 0.00 -1.57 -3.78; Mo -2.21 2.12 -2.71; Mo 2.22 2.32 2.70; Mo -2.22 2.32 2.70; Mo 2.22 -3.59 0.39; Mo -2.23 -3.59 0.39; Mo 4.45 0.06 -0.01; Mo -4.45 0.06 -0.01; Mo -2.22 -0.11 -4.29; Mo 2.22 -0.11 -4.29; Mo 0.00 3.62 -3.21; Mo 2.22 0.11 4.31; Mo -2.22 0.11 4.31; Mo 2.23 -2.86 3.25; Mo -2.23 -2.86 3.25; Mo -2.23 -3.06 -3.21; Mo 2.23 -3.06 -3.21; Mo 0.00 3.81 3.25; Mo 0.00 1.39 -4.83; Mo -2.25 4.32 -1.31; Mo 2.25 4.32 -1.30; Mo -4.45 0.71 -2.33; Mo 4.46 0.72 -2.33; Mo 4.46 0.89 2.30; Mo -4.46 0.89 2.30; Mo 0.00 -5.10 0.01; Mo 0.00 1.60 4.85; Mo 4.45 -2.20 1.25; Mo 0.00 -4.35 2.71; Mo -4.46 -2.20 1.26; Mo 0.00 -4.55 -2.74; Mo 0.00 5.78 -1.64; Mo 4.44 -1.39 3.81; Mo -4.45 -1.39 3.81; Mo -4.44 -1.59 -3.78; Mo 4.44 -1.59 -3.78; Mo 0.00 6.00 1.72; Mo 0.00 -0.84 -6.39; Mo 0.00 -0.62 6.43; Mo 0.00 -3.60 5.37; Mo -2.22 2.86 -5.35; Mo 2.22 2.87 -5.35; Mo 0.00 -3.81 -5.35; Mo 2.22 3.09 5.37; Mo -2.23 3.09 5.37; Mo 2.23 -2.11 5.89; Mo -2.23 -2.11 5.89; Mo 2.23 -2.33 -5.87; Mo -2.23 -2.32 -5.88; Mo 4.45 1.39 -4.84; Mo -4.45 1.39 -4.84; Mo 4.45 1.60 4.84; Mo -4.46 1.60 4.84; Mo 2.23 0.65 -6.93; Mo -2.23 0.65 -6.93; Mo 0.00 4.36 -5.87; Mo -2.23 0.86 6.95; Mo 2.23 0.86 6.95; Mo 0.00 4.57 5.89; Mo 0.00 2.13 -7.45; Mo 0.00 2.35 7.47; Mo 4.45 -0.62 6.43; Mo 4.45 -0.84 -6.40; Mo -4.45 -0.84 -6.40; Mo -4.45 -0.62 6.43; Mo 0.00 6.57 -4.30; Mo 0.00 -6.58 4.33; Mo 0.00 -2.85 7.99; Mo 0.00 -3.07 -7.99; Mo 2.22 -4.32 7.47; Mo -2.23 -4.33 7.47; Mo 2.23 -1.35 8.54; Mo -2.23 -1.35 8.54; Mo 2.23 -1.58 -8.50; Mo -2.23 -1.58 -8.50; Mo -4.46 2.13 -7.46; Mo 4.45 2.13 -7.46; Mo 0.00 -0.08 -9.01; Mo 2.23 3.61 -7.99; Mo -2.23 3.61 -7.99; Mo 0.00 0.13 9.05; Mo 0.00 -5.82 6.96; Mo -2.23 3.83 7.99; Mo 2.23 3.83 7.99; Mo 0.00 -6.03 -6.94; Mo 0.00 5.10 -8.50; Mo -2.23 1.39 -9.57; Mo 2.23 1.39 -9.57; Mo 2.23 1.61 9.61; Mo -2.23 1.61 9.61; Mo 4.45 -0.08 -9.01; Mo -4.46 -0.08 -9.01; Mo 0.00 5.33 8.53; Mo 4.45 0.13 9.05; Mo -4.46 0.13 9.05; Mo 0.00 2.87 -10.14; Mo 0.00 3.09 10.10; Mo 0.00 -2.16 10.52; Mo 0.00 -2.36 -10.55; Mo 0.00 -5.08 9.61; Mo 0.00 -5.29 -9.58; Mo 2.23 -3.59 10.10; Mo -2.23 -3.59 10.10; Mo -2.23 -3.81 -10.13; Mo 2.23 -3.81 -10.13; Mo 2.23 -0.80 -11.11; Mo -2.23 -0.80 -11.11; Mo 2.23 -0.54 11.23; Mo -2.23 -0.54 11.23; Mo 0.00 0.93 11.53; Mo 2.23 4.32 -10.55; Mo -2.23 4.32 -10.55; Mo 4.46 -2.16 10.52; Mo -4.46 -2.16 10.52; Mo 0.00 0.71 -11.61; Mo 4.46 0.93 11.53; Mo -4.46 0.93 11.53; Mo 4.46 0.71 -11.61; Mo -4.46 0.71 -11.61; Mo 0.00 5.88 -11.10; Mo 2.23 2.12 -12.42; Mo -2.23 2.12 -12.42; Mo 0.00 6.14 11.23; Mo 0.00 -1.54 12.85; Mo 0.00 -4.57 -12.42; Mo 0.00 3.63 -12.84; Mo -2.23 -3.05 -12.84; Mo 2.23 -3.05 -12.84; Mo 4.46 -1.54 12.85; Mo -4.46 -1.54 12.85"}, "run_times": ["relaxations with the learned potential PET-MAD, which propose the guest's sites, 3 runs (128 to 144 atoms): 68 to 167 s each on 16 vCPUs (AMD EPYC, Intel Xeon).", "r²SCAN relaxation, 5 runs (128 to 144 atoms): 139 to 707 s each on 8 vCPUs (AMD EPYC, AMD EPYC 9755, Intel Xeon).", "r²SCAN relaxation, in which at least one calculation stopped for want of memory, 2 runs: 397 to 424 s each on 8 vCPUs (AMD EPYC).", "r²SCAN relaxation (128 atoms): 18 s on one H200.", "r²SCAN relaxation, 6 runs (129 to 144 atoms): 16 to 47 s each on one H100.", "r²SCAN single point, with a search for lower electronic states, in the DFT code, 3 runs (128 to 144 atoms): 39 to 81 s each on one H100.", "r²SCAN single point, with a search for lower electronic states, in the DFT code (128 atoms): 38 s on one H200.", "PBEsol stresses of the perfect crystal, for its lattice, in the DFT code (1 atoms): 5 s on 16 vCPUs (AMD EPYC).", "PBEsol single point, with a search for lower electronic states, in the DFT code (128 atoms): 30 s on one H200.", "PBEsol single point, with a search for lower electronic states, in the DFT code, 5 runs (128 to 144 atoms): 22 to 44 s each on one H100.", "RPBE stresses of the perfect crystal, for its lattice, in the DFT code (1 atoms): 4 s on 16 vCPUs (AMD EPYC).", "RPBE single point, with a search for lower electronic states, in the DFT code, 2 runs (128 atoms): 15 to 21 s each on one H200.", "r²SCAN relaxation, 5 runs (144 to 145 atoms): 743 to 2,661 s each on 16 vCPUs (AMD EPYC, Intel Xeon).", "r²SCAN single point, with a search for lower electronic states, in the DFT code (144 atoms): 3,164 s on 16 vCPUs (Intel Xeon).", "r²SCAN relaxation, in which at least one calculation stopped for want of memory, 2 runs: 544 to 771 s each on 16 vCPUs (AMD EPYC, Intel Xeon).", "r²SCAN relaxation, 2 runs (144 to 145 atoms): 274 to 464 s each on 32 vCPUs (AMD EPYC).", "r²SCAN single point, with a search for lower electronic states, in the DFT code, 7 runs (144 to 145 atoms): 435 to 876 s each on 32 vCPUs (AMD EPYC, Intel Xeon).", "RPBE single point, with a search for lower electronic states, in the DFT code, 4 runs (144 atoms): 25 to 40 s each on one H100."]}